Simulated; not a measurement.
{"formula": "Ba6BiTe2At3", "space_group": "C2/m", "property": "orbital make-up of the electronic states", "method": {"name": "r²SCAN+rVV10, with Löwdin's projections of the states", "program": "our DFT code", "known_error": "In our tests on 61 crystals, our DFT code and VASP agreed within 0.05 eV on a centre and 1 point on a share nine times in ten, but another choice of orbitals often changes a share by 10 to 60% of itself, and typically moves a centre by 0.1 eV, or by 0.3 for an early metal's d and 0.7 for a metal's p."}, "notes": ["Our DFT code projects the states on free atoms' orbitals, made orthogonal by Löwdin's method, and our own script averages over energy, so counts and shares are approximate.", "A shell's centre is the mean energy of the middle 80% of its filled states, over all its element's atoms, and its marks are the means around their 10% and 90% points. Its count includes its share of the bonds, so a formally empty shell has one too.", "Energies are from the Fermi level, and states are counted down to −17 eV. A shell may have gaps between its marks, so its centre is a mean and needn't be a level. Weight in a distant band can pull a mark far out, and the centre too.", "Densities of states are of both spins, and are converged to about 5%, except beside narrow peaks and in dips. Those at the Fermi level are averaged over about 0.1 eV, so beside a steep edge they take in its tail.", "The rest of the states lies in shells that aren't named, such as most elements' outer s, or in no orbital, as between the atoms. Most metals' empty p shells aren't projected on, so their neighbours' counts and shares take in part of that weight.", "The empty d shell of Ba is projected on for the shares, and not for the counts.", "The d shell of Ba is wide enough to take in part of the neighbours' states, so its weight at the Fermi level can be too high.", "These states are calculated without spin–orbit coupling, which would split At 6p, Ba 5p, Bi 6p and Te 5p.", "The remaining notes are on the crystal's structure and ground state.", "Nearly all the compounds of At from which the hull is built are copies of like elements' compounds, so a missing competing phase is likelier than usual.", "Spin–orbit coupling, left out unless a result names it, is strong in At. In our r²SCAN tests it raised four astatides' formation energies by 0.2 eV per At atom, lowered KAtF₄'s by as much, and narrowed the astatides' gaps by up to 0.9 eV."], "values": {"filled_shells": {"Ba 5p": {"electrons_per_atom": 5.9, "centre_eV": -15.09, "lower_mark_eV": -15.3, "upper_mark_eV": -14.9}, "Bi 6s": {"electrons_per_atom": 1.8, "centre_eV": -10.57, "lower_mark_eV": -11.4, "upper_mark_eV": -10.5}, "Bi 6p": {"electrons_per_atom": 5.0, "centre_eV": -2.08, "lower_mark_eV": -2.6, "upper_mark_eV": -2.0}, "Te 5s": {"electrons_per_atom": 1.8, "centre_eV": -11.88, "lower_mark_eV": -13.1, "upper_mark_eV": -11.8}, "Te 5p": {"electrons_per_atom": 5.4, "centre_eV": -3.61, "lower_mark_eV": -4.0, "upper_mark_eV": -3.4}, "At 6p": {"electrons_per_atom": 5.7, "centre_eV": -5.21, "lower_mark_eV": null, "upper_mark_eV": -4.8}}, "states_at_the_fermi_level_per_eV_per_atom": 0.43, "mean_states_per_eV_per_atom_in_ranges_from_the_fermi_level": {"−1.5 to 0 eV": 0.11, "−0.3 to 0 eV": 0.33, "0 to 0.3 eV": 0.6, "0 to 1.5 eV": 0.81}, "shares_at_the_fermi_level_percent": {"Ba 5d": 84, "At 6p": 2, "Te 5p": 1, "Bi 6p": 1, "the rest": 11}, "states_at_the_fermi_level_per_eV_per_atom_of_its_element": {"Ba 5d": 0.73, "Bi 6s": 0.01, "Bi 6p": 0.057, "Te 5s": 0.011, "Te 5p": 0.032, "At 6p": 0.035}}, "structure": {"cell": {"a": 8.695, "b": 15.061, "c": 8.714, "beta": 109.42}, "sites": [["Ba", "4i", 0.2568, 0, 0.7745], ["Ba", "8j", 0.2408, 0.166, 0.2248], ["Bi", "2a", 0, 0, 0], ["Te", "4g", 0, 0.3334, 0], ["At", "2d", 0, 0.5, 0.5], ["At", "4h", 0, 0.1672, 0.5]], "relaxed_in": "r²SCAN+rVV10", "starting_structure": "a guess, made by putting other elements into another crystal's structure, with its cell estimated from like compounds, by learned potentials and a fit to DFT's volumes"}, "ground_state": {"method": "r²SCAN+rVV10", "program": "our DFT code", "energy_above_hull_meV_per_atom": 0, "magnetic_order": "none"}, "notes_on_the_results": {"notes": ["Part of At 6p lies far down, among the s bands, which pull its lower mark down to −5.6 eV, so that isn't given as a value.", "Within 1.5 eV of the Fermi level the density of states, per eV and atom and averaged over about 0.1 eV, is highest (1.10) at +1.05 eV. Unaveraged, it is under 0.002, as in a gap or a very light band, from about −1.95 to −0.75 eV."]}, "run_times": {"this_property": ["Our DFT code, r²SCAN+rVV10 single point with density of states, 2 runs (12 atoms, 5×5×5 k-mesh, 648-point k-mesh for the density of states): 2.5 to 2.6 min each on 16 vCPUs (Intel Xeon).", "Of these, the runs added for the analysis of the shells (methods run: r²SCAN+rVV10) used 40 vCPU-minutes.", "Of these, the runs added for the analysis of the Fermi level (methods run: r²SCAN+rVV10) used 41 vCPU-minutes.", "A calculation may also rest on runs that weren't added for it."]}}